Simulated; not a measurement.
{"formula": "La3Pt6Ga2", "space_group": "Im-3m", "property": "Bader charges", "method": {"name": "r²SCAN, with Bader's analysis of the density", "program": "our DFT code", "known_error": "In our tests on over 100 crystals, our DFT code's and VASP's mean charges of an element differed by 0.01 e in the median, and by about 0.3 e at most, in perchlorates, where our DFT code's match a calculation with all the electrons."}, "notes": ["A Bader charge is not an oxidation state: in a salt it's usually smaller, and in an alloy it also counts how the atoms share the space.", "Our own script averages the atoms' charges, and gives any maximum of the density on a bond between two like atoms of a non-metal or metalloid to those atoms.", "Electrons between the atoms, as in an electride, count as an atom's unless the density has a maximum there.", "The values leave out spin–orbit coupling."], "caution": "The crystal's structure or ground state is in some doubt; see the notes after the results.", "structure": {"cell": {"a": 9.694}, "sites": [["La", "12e", 0.2987, 0, 0], ["Pt", "24h", 0, 0.3207, 0.3207], ["Ga", "8c", 0.25, 0.25, 0.25]], "relaxed_in": "r²SCAN", "starting_structure": "a guess, made by putting other elements into a known structure and scaling its cell"}, "values": {"mean_charges_e": {"La": 1.43, "Pt": -0.85, "Ga": 0.42}, "mean_basin_volumes_Å3": {"La": 23.5, "Pt": 21.0, "Ga": 15.0}, "electrons_outside_the_atoms_per_formula_unit": 0.07}, "ground_state": {"method": "r²SCAN", "program": "our DFT code", "energy_above_hull_meV_per_atom": 88, "magnetic_order": "ferromagnetic"}, "notes_on_the_results": {"notes": ["The density has maxima away from the nuclei, whose 0.07 electrons per formula unit belong to no atom.", "The remaining notes are on the crystal's structure and ground state.", "DFT often gives a metal weak moments that the real one lacks, so this one's may not be real."]}, "run_times": {"this_property": ["Our DFT code, r²SCAN single point with Bader charges (22 atoms, 6×6×6 k-mesh, spin-polarised): 77 s on 16 vCPUs (Intel Xeon)."]}}